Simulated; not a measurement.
{"material": "amorphous Al₃₈Si₃₀Ta₂₅Y₇ oxide", "family": "silicate, aluminate and oxynitride glasses", "design": {"Al": 38, "Mg": 0, "Sr": 0, "La": 0, "Y": 7, "Sc": 0, "Ta": 25, "Ti": 0, "nitrogen": 0}, "nominal_atomic_percent": {"Al": 13.1, "Si": 10.35, "Ta": 8.62, "Y": 2.41, "O": 65.52}, "method": "One small cell of this glass, which a learned potential quenched from the melt. r²SCAN in the DFT code relaxed the atoms without spin, in a cell whose volume the potential had set, and HSE06 was run on the result. A gap lies between a cell's highest filled and lowest empty levels at Γ, so tail and defect states count. The formation energy is from the elements' crystals and O₂ and N₂ molecules, with no correction. The quench is many orders of magnitude faster than any real melt's, and the glass has no hydrogen or pores, so a deposited film may be denser or lighter. This composition may crystallise or unmix when it is really melted.", "check_against_measurements": "None of these values has been checked against measurements.", "atoms_in_the_cell": {"Al": 11, "O": 53, "Si": 8, "Ta": 7, "Y": 2}, "shows_crystalline_order": false, "formation_energy_ev_per_atom": -3.043, "r2scan_gap_ev": 3.55, "hse06_gap_ev": 4.677, "relaxation": {"converged": true, "steps": 10, "energy_change_ev": -0.192, "largest_force_left_ev_per_angstrom": 0.031}, "structure_from_the_learned_potential": {"cubic_cell_side_angstrom": 10.486, "positions_angstrom": {"Al": [[5.035, 10.034, 1.795], [1.638, 6.666, 7.293], [3.292, 1.911, 1.851], [4.32, 0.758, 9.49], [6.529, 6.771, 4.282], [2.721, 8.583, 9.369], [4.879, 7.292, 0.542], [9.072, 3.139, 9.426], [7.275, 2.62, 5.77], [1.002, 3.853, 0.978], [4.057, 4.471, 0.378]], "O": [[1.663, 9.035, 5.45], [7.938, 4.442, 9.888], [0.517, 6.01, 6.133], [0.107, 3.369, 10.132], [3.9, 2.382, 3.417], [6.71, 10.062, 1.29], [4.877, 6.106, 4.463], [6.659, 8.404, 3.801], [6.454, 6.588, 0.739], [1.334, 5.958, 8.865], [2.774, 3.36, 0.914], [2.108, 0.656, 2.196], [1.655, 7.896, 0.118], [3.973, 4.046, 5.983], [4.452, 4.727, 9.15], [9.381, 8.851, 5.148], [8.596, 9.344, 9.756], [6.554, 3.324, 7.213], [3.732, 6.044, 1.018], [4.171, 8.533, 1.589], [1.897, 8.341, 7.839], [9.517, 2.769, 7.721], [8.163, 1.737, 10.074], [10.323, 0.219, 0.743], [8.491, 3.872, 2.088], [5.993, 1.658, 5.06], [7.667, 6.732, 5.672], [0.507, 2.833, 2.355], [3.512, 0.767, 5.605], [3.195, 6.392, 6.546], [4.436, 7.998, 9.428], [4.194, 2.112, 8.407], [9.301, 7.859, 7.574], [7.207, 9.158, 6.613], [10.074, 5.216, 3.785], [7.07, 7.53, 8.794], [9.618, 6.974, 10.04], [2.264, 5.369, 4.274], [8.736, 0.599, 2.577], [0.644, 3.407, 5.389], [7.418, 5.716, 3.125], [0.249, 0.41, 4.328], [1.071, 0.781, 6.99], [8.092, 3.77, 4.794], [0.693, 8.526, 3.094], [4.37, 9.085, 6.883], [8.534, 1.329, 5.729], [2.961, 10.288, 8.889], [4.329, 0.895, 0.766], [0.947, 5.657, 1.073], [5.793, 10.414, 8.958], [5.578, 3.876, 1.041], [5.021, 0.067, 3.455]], "Si": [[0.737, 4.995, 4.924], [4.516, 1.296, 4.419], [0.373, 9.235, 4.489], [3.636, 5.52, 5.285], [8.66, 7.876, 9.081], [0.707, 6.566, 10.2], [8.574, 4.62, 3.54], [8.396, 8.041, 6.223]], "Ta": [[5.83, 8.846, 8.032], [2.607, 10.005, 6.793], [7.147, 4.853, 1.028], [10.27, 1.951, 6.28], [0.287, 1.001, 2.417], [8.363, 0.219, 0.585], [4.793, 3.665, 7.668]], "Y": [[7.315, 10.277, 4.179], [2.298, 7.261, 2.249]]}}, "structure_relaxed_by_dft": {"cubic_cell_side_angstrom": 10.486, "positions_angstrom": {"Al": [[5.052, 10.06, 1.782], [1.659, 6.651, 7.293], [3.29, 1.934, 1.861], [4.322, 0.76, 9.483], [6.523, 6.786, 4.255], [2.722, 8.574, 9.365], [4.902, 7.297, 0.508], [9.065, 3.135, 9.456], [7.259, 2.595, 5.776], [0.999, 3.862, 0.984], [4.079, 4.491, 0.385]], "O": [[1.618, 9.023, 5.486], [7.907, 4.422, 9.894], [0.517, 5.994, 6.157], [0.098, 3.441, 10.129], [3.901, 2.401, 3.424], [6.725, 10.128, 1.311], [4.866, 6.12, 4.461], [6.636, 8.397, 3.713], [6.463, 6.594, 0.746], [1.383, 5.943, 8.871], [2.782, 3.376, 0.901], [2.163, 0.63, 2.221], [1.611, 7.909, 0.102], [4.047, 4.041, 6.0], [4.523, 4.701, 9.153], [9.343, 8.85, 5.123], [8.657, 9.301, 9.809], [6.599, 3.314, 7.252], [3.733, 6.073, 1.0], [4.163, 8.573, 1.51], [1.901, 8.342, 7.833], [9.529, 2.742, 7.749], [8.166, 1.728, 10.121], [10.382, 0.386, 0.707], [8.506, 3.879, 2.07], [5.949, 1.651, 5.089], [7.633, 6.751, 5.664], [0.549, 2.822, 2.36], [3.461, 0.749, 5.581], [3.211, 6.354, 6.565], [4.434, 7.965, 9.38], [4.181, 2.079, 8.36], [9.285, 7.888, 7.566], [7.16, 9.149, 6.595], [10.058, 5.2, 3.819], [7.068, 7.555, 8.786], [9.603, 6.894, 9.985], [2.256, 5.312, 4.309], [8.801, 0.518, 2.57], [0.621, 3.386, 5.423], [7.404, 5.708, 3.12], [0.251, 0.455, 4.387], [1.048, 0.757, 7.027], [8.069, 3.734, 4.777], [0.707, 8.615, 3.108], [4.34, 9.092, 6.87], [8.524, 1.312, 5.739], [2.963, 10.276, 8.913], [4.342, 0.939, 0.756], [0.954, 5.674, 1.075], [5.797, 10.391, 8.963], [5.583, 3.888, 1.091], [4.997, 0.064, 3.454]], "Si": [[0.72, 4.974, 4.951], [4.496, 1.289, 4.415], [0.337, 9.283, 4.512], [3.641, 5.497, 5.288], [8.652, 7.86, 9.075], [0.703, 6.54, 10.177], [8.555, 4.603, 3.535], [8.373, 8.05, 6.219]], "Ta": [[5.803, 8.84, 8.012], [2.563, 10.016, 6.797], [7.148, 4.865, 1.032], [10.247, 1.932, 6.293], [0.345, 0.998, 2.428], [8.418, 0.206, 0.603], [4.835, 3.637, 7.678]], "Y": [[7.292, 10.265, 4.105], [2.275, 7.336, 2.194]]}}, "run_times": ["a learned potential's quench at 7 K/ps in LAMMPS, 4 melts to a run, 4 runs (397 to 398 atoms): 3,334 to 3,990 s each on 4 vCPUs (AMD EPYC).", "a learned potential's quench of 6 small cells in LAMMPS (81 atoms): 192 s on 4 vCPUs (Intel Xeon).", "r²SCAN relaxation, 6 runs (79 to 84 atoms): 42 to 135 s each on 16 vCPUs (AMD EPYC, Intel Xeon).", "r²SCAN single point, 6 runs (79 to 84 atoms): 6 to 27 s each on 16 vCPUs (AMD EPYC, Intel Xeon).", "HSE06 single point, 6 runs (79 to 84 atoms): 12 to 38 s each on 16 vCPUs (AMD EPYC, Intel Xeon)."]}